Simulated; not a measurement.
{"material": "Pm-3m VRh₃(111) on P-3m1 HfS₂(0001)", "family": "metals on semiconductors and insulators", "design": {"substrate": "HfS2", "film": "VRh3", "fit": 1}, "method": "One abrupt interface between two stoichiometric slabs in vacuum, at 0 K, with the film strained to the substrate. Indices are on the axes of each space group's standard setting. Each crystal was relaxed beforehand in r²SCAN+rVV10 in VASP. The learned potential PET-MAD ranked its faces and endings, and with D3 chose the arrangement, and but for magnetic metals and some other magnets set the film's thinning and inner displacements and each slab's far face, which DFT holds as they are. r²SCAN+rVV10 in our DFT code (PAW, 480 eV, dipole correction) relaxed up to 6 Å on each side of the interface, and the same atoms of each slab alone, for up to three pairs of endings. The values are those of the pair with the highest work of separation less the cost of its two cuts, which is the potential's less what the bare slabs gain in DFT. Band edges are those of the unstrained bulk crystals in HSE06, plus any spin–orbit shift from r²SCAN in VASP, lined up by the atoms' potentials in each slab's middle, and followed to the interface along any field there.", "check_against_measurements": {"summary": "The barriers were compared with published measurements on 249 pairs, whatever face was measured and with a pair's two barriers related by its measured gap, and were 0.45 eV off for electrons and 0.53 for holes (root mean square), with the largest misses on wide gaps. Their differences between two substrates under one metal beat predicting none, though for electrons only narrowly without the gaps of over 5 eV, but those between two metals on one substrate didn't: they were 0.44 eV off against 0.38, though 70% of those measured at 0.2 eV or more had the right sign. The works were compared with those of 62 pairs, mostly from liquid drops on ceramics or glass and then raised by 28% (the median by which the solid metals' calculated surface energies exceed their liquids' measured surface tensions), and were 0.76 J/m² too high on average, most of all on nitrides, SiC and diamond, and their differences were worse than predicting none (1.04 against 0.54 J/m²). The dipole is unchecked. Where two metals' barriers were calculated to differ by 0.65 eV or more, the measured difference was typically a third of that, so a ranking of metals is the calculation's, and may not hold in real contacts. The 25 electron barriers that were calculated at 0.6 eV or less, with 1.5 eV or more for holes, were 0.5 eV too low on average. About a fifth of the library was added after this comparison: most of its magnets, ordered alloys and semimetals, every crystal of over 24 atoms, and those with Pr, Nd or a noble gas. Eleven electron barriers with those metals, seven of them Cr's, were then 0.77 eV off, or 0.43 without Cr on BN, which was 2.2 eV too low. Three more were stopped unfinished.", "properties": {"electron barrier": {"bar": "missed, with an error in a change of substrate of 0.63 eV, against a bar of 0.40 and 1.31 for predicting no change", "least_change_taken_as_resolved": "0.65 eV"}, "hole barrier": {"bar": "missed, with an error in a change of substrate of 0.80 eV, against a bar of 0.40 and 1.71 for predicting no change", "least_change_taken_as_resolved": "0.8 eV"}}, "failed": {"a barrier's change between two metals on one substrate": "an error of 0.44 eV, against a bar of 0.40 and 0.38 for predicting no change", "work of separation": "an error in a change of 1.04 J/m², against a bar of 0.45 and 0.54 for predicting no change"}}, "known_limit": "Against measurements of liquid metals on crystals with a gap, this method's works of separation did worse than predicting no change. They are those of ideal, clean faces, and can be many times the measured ones, above all on diamond, SiC and nitrides.", "warnings": ["Nothing tests how far the two crystals would react in time, or whether this interface could be grown. Other faces, endings or oxygen contents can give very different values."], "caution": "Some of these results are doubtful; see the notes after them.", "substrate": {"formula": "HfS2", "space_group": "P-3m1", "lattice_lengths_A": [3.63, 3.63, 5.885], "face": "(0001)", "cells_in_the_ending": 1, "outer_planes_before_relaxing": "S, Hf at 1.4 Å, S at 2.9 Å", "on_the_relaxed_bare_face": "each element's outermost atom lies at a depth of 0.0 Å for S and 1.4 Å for Hf", "hse06_gap_eV": 1.85, "r2scan_rvv10_gap_without_spin_orbit_coupling_eV": 1.33, "spin_orbit_coupling_included": true, "bare_ionisation_energy_eV": 6.81, "bare_electron_affinity_eV": 4.96}, "film": {"formula": "VRh3", "space_group": "Pm-3m", "lattice_lengths_A": [3.769, 3.769, 3.769], "face": "(111)", "cells_in_the_ending": 1, "outer_planes_before_relaxing": "VRh₃, VRh₃ at 2.2 Å", "on_the_relaxed_bare_face": "each element's outermost atom lies at a depth of 0.0 Å for Rh and 0.2 Å for V", "note": "The lattice lengths are the unstrained crystal's, and the bare levels the strained film's.", "bare_work_function_eV": 4.93}, "fit": "3 cells of VRh₃(111) on 7 of HfS₂(0001), with [11-2] along [5-4-10], in 79.9 Å² and 156 atoms; the film is strained by +4.0% and +4.0% in the plane and −2.1% along its normal", "values": {"electron_barrier_eV": 0.27, "hole_barrier_eV": 1.57, "work_of_separation_J_per_m2": 1.62, "shortest_distance_across_A": 2.3, "interface_dipole_eV": -0.31}, "standard_errors": {"electron_barrier_eV": 0.2, "hole_barrier_eV": 0.2, "interface_dipole_eV": 0.2}, "definitions": {"electron_barrier_eV": "The substrate's conduction edge less the Fermi level.", "hole_barrier_eV": "The Fermi level less the substrate's valence edge.", "work_of_separation_J_per_m2": "The energy to part the interface into two relaxed slabs, with the film still strained.", "shortest_distance_across_A": "The shortest distance between an atom of the substrate and one of the film.", "interface_dipole_eV": "How far joining raises the film's levels against the substrate's, from where a common vacuum level puts them.", "standard_errors": "Rough allowances for tied endings, a field in a slab, charge in r²SCAN's bands or a semimetal's gap on the k-mesh. They aren't statistical, and leave out the method's own error."}, "search": ["the learned potential PET-MAD, with D3's dispersion, relaxed 32 placings, and has a work of separation of 1.81 J/m² for this one", "HfS₂ ends, before relaxing and in one cell of its face, in S, Hf at 1.4 Å, S at 2.9 Å", "VRh₃ ends, before relaxing and in one cell of its face, in VRh₃, VRh₃ at 2.2 Å"], "other_endings": [], "bonding": "shortest distance across 2.30 Å (Rh–S, the film's atom first); contacts within 1.17 times their covalent radii and 0.7 Å of both atoms' shortest: Rh–S 11.3 per nm² at 2.30–2.50 Å, V–S 3.8 per nm² at 2.47 Å", "structure": {"cell_A": [[-1.815, 9.431, 0.0], [-7.26, -6.287, 0.0], [0.0, 0.0, 46.08]], "symbols": "S Hf S S Hf S S Hf S S Hf S S Hf S S Hf S S Hf S S Hf S S Hf S S Hf S S Hf S S Hf S S Hf S S Hf S S Hf S S Hf S S Hf S S Hf S S Hf S S Hf S S Hf S S Hf S S Hf S S Hf S S Hf S S Hf S S Hf S S Hf S V Rh Rh Rh V Rh Rh Rh V Rh Rh Rh V Rh Rh Rh V Rh Rh Rh V Rh Rh Rh V Rh Rh Rh V Rh Rh Rh V Rh Rh Rh V Rh Rh Rh V Rh Rh Rh V Rh Rh Rh V Rh Rh Rh V Rh Rh Rh V Rh Rh Rh V Rh Rh Rh V Rh Rh Rh V Rh Rh Rh", "substrate_atoms": 84, "positions_from_the_learned_potential_A": [[-3.63, -2.1, 6.5], [-5.45, -3.16, 7.94], [-5.45, -1.06, 9.37], [-3.63, -2.1, 12.38], [-5.44, -3.14, 13.82], [-5.44, -1.05, 15.25], [-3.63, -2.1, 18.27], [-5.44, -3.14, 19.7], [-5.44, -1.05, 21.14], [-3.64, -2.08, 24.13], [-5.44, -3.16, 25.53], [-5.47, -1.07, 27.08], [-5.45, 1.04, 6.5], [-7.27, -0.01, 7.94], [-7.26, 2.09, 9.37], [-5.44, 1.05, 12.38], [-7.26, 0.0, 13.82], [-7.26, 2.1, 15.25], [-5.44, 1.05, 18.27], [-7.26, 0.0, 19.7], [-7.26, 2.1, 21.14], [-5.46, 1.07, 24.12], [-7.27, 0.01, 25.54], [-7.29, 2.1, 27.06], [-1.82, 1.04, 6.5], [-3.64, -0.01, 7.94], [-3.63, 2.09, 9.37], [-1.81, 1.05, 12.38], [-3.63, 0.0, 13.82], [-3.63, 2.1, 15.25], [-1.81, 1.05, 18.27], [-3.63, 0.0, 19.7], [-3.63, 2.1, 21.14], [-1.84, 0.89, 23.99], [-3.67, 0.01, 25.53], [-3.46, 2.19, 26.79], [-3.63, 4.18, 6.5], [-5.45, 3.13, 7.94], [-5.45, 5.23, 9.37], [-3.63, 4.19, 12.38], [-5.44, 3.14, 13.82], [-5.44, 5.24, 15.25], [-3.63, 4.19, 18.27], [-5.44, 3.14, 19.7], [-5.44, 5.24, 21.14], [-3.78, 4.27, 24.0], [-5.46, 3.14, 25.57], [-5.4, 5.26, 27.06], [-7.26, 4.18, 6.5], [-1.82, 9.42, 7.94], [-7.26, -4.2, 9.37], [-7.26, 4.19, 12.38], [0.0, 0.0, 13.82], [-7.26, -4.19, 15.25], [-7.26, 4.19, 18.27], [0.0, 0.0, 19.7], [-7.26, -4.19, 21.14], [-7.25, 4.18, 24.11], [-7.26, -6.28, 25.51], [-7.42, -4.1, 26.76], [-7.26, -2.1, 6.5], [-1.82, 3.13, 7.94], [-1.82, 5.23, 9.37], [-7.26, -2.1, 12.38], [-1.81, 3.14, 13.82], [-1.81, 5.24, 15.25], [-7.26, -2.1, 18.27], [-1.81, 3.14, 19.7], [-1.81, 5.24, 21.14], [-7.12, -2.01, 24.0], [-1.82, 3.15, 25.06], [-1.82, 5.06, 26.77], [-1.82, 7.33, 6.5], [-3.64, 6.27, 7.94], [-1.82, -1.06, 9.37], [-1.81, 7.33, 12.38], [-3.63, 6.29, 13.82], [-1.81, -1.05, 15.25], [-1.81, 7.33, 18.27], [-3.63, 6.29, 19.7], [-1.81, -1.05, 21.14], [-1.8, 7.34, 24.1], [-3.61, 6.31, 25.51], [-1.82, -1.0, 27.05], [-5.91, -4.22, 39.38], [-2.52, -1.05, 39.55], [-5.16, -1.56, 39.58], [-5.23, 5.82, 39.54], [-3.71, -2.06, 37.58], [-7.27, -5.24, 37.48], [-6.34, 4.71, 37.42], [-6.36, -2.61, 37.48], [-6.57, -1.04, 35.28], [-4.88, -3.13, 35.32], [-7.58, -3.66, 35.35], [-3.97, -0.5, 35.32], [-6.14, -4.18, 33.32], [-2.41, -1.05, 33.23], [-5.13, -1.54, 33.19], [-5.15, 5.78, 33.21], [-3.58, -2.08, 30.94], [-7.28, -5.21, 31.11], [-6.38, 4.71, 31.08], [-6.33, -2.61, 31.07], [-6.72, -1.06, 29.21], [-4.81, -3.19, 28.91], [-3.88, 6.87, 28.88], [-3.99, -0.5, 28.9], [-2.28, 6.26, 39.38], [-6.15, 3.14, 39.55], [-8.79, 2.63, 39.58], [-7.04, 0.58, 39.54], [-7.34, 2.13, 37.58], [-3.64, 5.24, 37.48], [-8.16, -0.53, 37.42], [-2.73, 7.87, 37.48], [-1.13, 0.01, 35.28], [-8.51, 1.06, 35.32], [-3.95, 6.81, 35.35], [-7.6, 3.69, 35.32], [-2.51, 6.31, 33.31], [-6.05, 3.16, 33.23], [-8.78, 2.62, 33.2], [-6.95, 0.53, 33.22], [-7.21, 2.12, 30.99], [-3.67, 5.28, 31.05], [-8.21, -0.53, 31.15], [-2.73, 7.85, 31.06], [-1.26, 0.04, 29.21], [-8.35, 1.01, 29.0], [-5.73, 1.72, 28.95], [-7.64, 3.62, 28.98], [-4.09, 1.02, 39.38], [-7.96, -2.1, 39.55], [-3.35, 3.67, 39.58], [-1.6, 1.63, 39.54], [-1.9, 3.18, 37.58], [-5.45, 0.0, 37.48], [-2.71, 0.52, 37.42], [-4.54, 2.63, 37.48], [-4.76, 4.2, 35.28], [-3.07, 2.11, 35.32], [-5.77, 1.57, 35.35], [-2.16, 4.74, 35.32], [-4.33, 1.07, 33.32], [-7.84, -2.1, 33.24], [-3.33, 3.7, 33.2], [-1.53, 1.57, 33.23], [-1.76, 3.16, 31.04], [-5.47, 0.04, 31.05], [-2.76, 0.49, 31.09], [-4.54, 2.61, 31.12], [-4.89, 4.18, 29.2], [-3.02, 2.11, 29.03], [-7.55, -3.68, 29.01], [-2.08, 4.73, 29.02]], "relaxed_positions_A": [[-3.63, -2.1, 6.5], [-5.45, -3.16, 7.94], [-5.45, -1.06, 9.37], [-3.63, -2.1, 12.38], [-5.44, -3.14, 13.82], [-5.44, -1.05, 15.25], [-3.63, -2.1, 18.27], [-5.44, -3.14, 19.7], [-5.44, -1.05, 21.14], [-3.64, -2.07, 24.13], [-5.42, -3.19, 25.53], [-5.46, -1.07, 27.07], [-5.45, 1.04, 6.5], [-7.27, -0.01, 7.94], [-7.26, 2.09, 9.37], [-5.44, 1.05, 12.38], [-7.26, 0.0, 13.82], [-7.26, 2.1, 15.25], [-5.44, 1.05, 18.27], [-7.26, 0.0, 19.7], [-7.26, 2.1, 21.14], [-5.48, 1.09, 24.14], [-7.28, 0.01, 25.59], [-7.3, 2.12, 27.09], [-1.82, 1.04, 6.5], [-3.64, -0.01, 7.94], [-3.63, 2.09, 9.37], [-1.81, 1.05, 12.38], [-3.63, 0.0, 13.82], [-3.63, 2.1, 15.25], [-1.81, 1.05, 18.27], [-3.63, 0.0, 19.7], [-3.63, 2.1, 21.14], [-1.84, 0.91, 24.01], [-3.7, 0.02, 25.55], [-3.45, 2.18, 26.82], [-3.63, 4.18, 6.5], [-5.45, 3.13, 7.94], [-5.45, 5.23, 9.37], [-3.63, 4.19, 12.38], [-5.44, 3.14, 13.82], [-5.44, 5.24, 15.25], [-3.63, 4.19, 18.27], [-5.44, 3.14, 19.7], [-5.44, 5.24, 21.14], [-3.78, 4.27, 24.03], [-5.45, 3.14, 25.62], [-5.43, 5.28, 27.07], [-7.26, 4.18, 6.5], [-1.82, 9.42, 7.94], [-7.26, -4.2, 9.37], [-7.26, 4.19, 12.38], [0.0, 0.0, 13.82], [-7.26, -4.19, 15.25], [-7.26, 4.19, 18.27], [0.0, 0.0, 19.7], [-7.26, -4.19, 21.14], [-7.26, 4.16, 24.11], [-7.27, -6.26, 25.54], [-7.41, -4.08, 26.79], [-7.26, -2.1, 6.5], [-1.82, 3.13, 7.94], [-1.82, 5.23, 9.37], [-7.26, -2.1, 12.38], [-1.81, 3.14, 13.82], [-1.81, 5.24, 15.25], [-7.26, -2.1, 18.27], [-1.81, 3.14, 19.7], [-1.81, 5.24, 21.14], [-7.14, -2.01, 24.02], [-1.83, 3.16, 25.1], [-1.85, 5.06, 26.81], [-1.82, 7.33, 6.5], [-3.64, 6.27, 7.94], [-1.82, -1.06, 9.37], [-1.81, 7.33, 12.38], [-3.63, 6.29, 13.82], [-1.81, -1.05, 15.25], [-1.81, 7.33, 18.27], [-3.63, 6.29, 19.7], [-1.81, -1.05, 21.14], [-1.78, 7.35, 24.1], [-3.6, 6.34, 25.52], [-1.82, -1.03, 27.05], [-5.91, -4.22, 39.43], [-2.52, -1.05, 39.59], [-5.16, -1.57, 39.63], [-5.23, 5.82, 39.59], [-3.71, -2.07, 37.63], [-7.27, -5.24, 37.53], [-6.34, 4.7, 37.47], [-6.36, -2.62, 37.53], [-6.57, -1.05, 35.33], [-4.88, -3.14, 35.37], [-7.58, -3.67, 35.4], [-3.98, -0.51, 35.37], [-6.15, -4.18, 33.36], [-2.41, -1.06, 33.26], [-5.14, -1.55, 33.24], [-5.16, 5.77, 33.25], [-3.58, -2.08, 30.97], [-7.28, -5.23, 31.16], [-6.37, 4.68, 31.09], [-6.29, -2.61, 31.08], [-6.7, -1.06, 29.2], [-4.79, -3.21, 28.96], [-3.87, 6.88, 28.94], [-4.01, -0.51, 28.95], [-2.28, 6.26, 39.43], [-6.15, 3.14, 39.59], [-8.79, 2.62, 39.63], [-7.04, 0.58, 39.59], [-7.34, 2.13, 37.63], [-3.64, 5.24, 37.53], [-8.16, -0.54, 37.47], [-2.73, 7.86, 37.53], [-1.13, 0.0, 35.33], [-8.51, 1.06, 35.37], [-3.95, 6.81, 35.4], [-7.6, 3.68, 35.37], [-2.52, 6.31, 33.36], [-6.04, 3.16, 33.29], [-8.78, 2.62, 33.26], [-6.95, 0.52, 33.28], [-7.2, 2.1, 31.03], [-3.68, 5.29, 31.07], [-8.17, -0.53, 31.18], [-2.7, 7.87, 31.08], [-1.24, 0.02, 29.21], [-8.31, 0.97, 29.04], [-5.74, 1.74, 29.01], [-7.69, 3.58, 29.04], [-4.09, 1.02, 39.43], [-7.97, -2.1, 39.59], [-3.35, 3.67, 39.63], [-1.6, 1.63, 39.59], [-1.9, 3.17, 37.63], [-5.45, -0.0, 37.53], [-2.71, 0.51, 37.47], [-4.54, 2.62, 37.53], [-4.76, 4.19, 35.33], [-3.07, 2.1, 35.37], [-5.77, 1.57, 35.4], [-2.16, 4.73, 35.37], [-4.33, 1.07, 33.36], [-7.84, -2.11, 33.27], [-3.32, 3.7, 33.24], [-1.54, 1.57, 33.27], [-1.75, 3.15, 31.05], [-5.48, 0.03, 31.07], [-2.75, 0.45, 31.09], [-4.55, 2.62, 31.17], [-4.85, 4.18, 29.2], [-3.04, 2.14, 29.08], [-7.56, -3.71, 29.06], [-2.06, 4.72, 29.08]], "largest_force_eV_per_A": 0.02}, "notes_on_the_results": {"warnings": ["The Fermi level has reached r²SCAN's own conduction band, whose carriers hold it back, so the barriers are less sure. The edges are read just behind the relaxed atoms."]}, "run_times": ["structure search with the learned potential PET-MAD and D3 (156 atoms): 241 s on 16 vCPUs (AMD EPYC).", "r²SCAN+rVV10 potentials and edges of a bulk crystal in our DFT code (3 atoms): 5 s on 16 vCPUs (AMD EPYC).", "HSE06 band edges of a bulk crystal in our DFT code (3 atoms): 8 s on 16 vCPUs (AMD EPYC).", "r²SCAN+rVV10 relaxation of a slab in our DFT code, 3 runs (72 to 156 atoms): 29 to 440 s each on 16 vCPUs (AMD EPYC, Intel Xeon).", "r²SCAN+rVV10 single point of a slab in our DFT code (156 atoms): 188 s on 60 vCPUs (AMD EPYC).", "r²SCAN+rVV10 single point of a slab in our DFT code, 2 runs (72 to 84 atoms): 69 to 191 s each on 16 vCPUs (Intel Xeon)."]}